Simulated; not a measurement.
{"material": "P6₃/mmc LaSeF(10-10) on P6/mmm Li₃N(10-10)", "family": "junctions of semiconductors and insulators", "design": {"substrate": "Li3N", "film": "LaSeF", "fit": 1}, "method": "One abrupt interface between two stoichiometric slabs in vacuum, at 0 K, with the film strained to the substrate. Indices are on the axes of each space group's standard setting. Each crystal was relaxed beforehand in r²SCAN+rVV10 in VASP. The learned potential PET-MAD ranked its faces and endings, and with D3 chose the arrangement, and but for magnetic metals and some other magnets set the film's thinning and inner displacements and each slab's far face, which DFT holds as they are. r²SCAN+rVV10 in our DFT code (PAW, 480 eV, dipole correction) relaxed up to 6 Å on each side of the interface, and the same atoms of each slab alone, for up to three pairs of endings. The values are those of the pair with the highest work of separation less the cost of its two cuts, which is the potential's less what the bare slabs gain in DFT. Band edges are those of the unstrained bulk crystals in HSE06, plus any spin–orbit shift from r²SCAN in VASP, lined up by the atoms' potentials in each slab's middle, and followed to the interface along any field there.", "check_against_measurements": {"summary": "The valence offsets were compared with published measurements on 103 pairs, whatever face was measured, and the conduction offsets on 40, many of them derived from measured gaps. They were 0.91 and 0.93 eV off (root mean square). Half of the valence offsets were within 0.38 eV, but 19 missed by over 1 eV, and the worst by 3.9 eV. Sorted afterwards, those with a face that is said to be made neutral by a partly filled plane, or with a warning of a field, did no better than predicting no change, and those with a gap of over 6 eV were about 1.2 eV off. The work and the dipole are unchecked. About a fifth of the library was added after this comparison: most of its magnets, ordered alloys and semimetals, every crystal of over 24 atoms, and those with Pr, Nd or a noble gas.", "properties": {"valence offset": {"bar": "missed, with a mean error in a change of 0.92 eV, against a bar of 0.35 and 1.76 for predicting no change", "least_change_taken_as_resolved": "0.95 eV"}, "conduction offset": {"bar": "missed, with a mean error in a change of 0.70 eV, against a bar of 0.35 and 1.42 for predicting no change", "least_change_taken_as_resolved": "0.95 eV"}}}, "warnings": ["Nothing tests how far the two crystals would react in time, or whether this interface could be grown. Other faces, endings or oxygen contents can give very different values."], "caution": "Some of these results are doubtful; see the notes after them.", "substrate": {"formula": "Li3N", "space_group": "P6/mmm", "lattice_lengths_A": [3.611, 3.611, 3.853], "face": "(10-10)", "cells_in_the_ending": 1, "outer_planes_before_relaxing": "Li, LiN at 1.0 Å, Li at 2.1 Å", "on_the_relaxed_bare_face": "each element's outermost atom lies at a depth of 0.0 Å for Li and 1.0 Å for N", "hse06_gap_eV": 2.01, "r2scan_rvv10_gap_without_spin_orbit_coupling_eV": 1.44, "spin_orbit_coupling_included": false, "bare_ionisation_energy_eV": 3.34, "bare_electron_affinity_eV": 1.33}, "film": {"formula": "LaSeF", "space_group": "P6_3/mmc", "lattice_lengths_A": [4.205, 4.205, 8.193], "face": "(10-10)", "cells_in_the_ending": 1, "outer_planes_before_relaxing": "F, La at 1.2 Å, Se₂ at 2.4 Å", "on_the_relaxed_bare_face": "each element's outermost atom lies at a depth of 0.0 Å for F, 1.2 Å for La and 2.3 Å for Se", "note": "The lattice lengths are the unstrained crystal's, and the bare levels the strained film's.", "hse06_gap_eV": 2.45, "r2scan_rvv10_gap_without_spin_orbit_coupling_eV": 2.08, "spin_orbit_coupling_included": true, "bare_ionisation_energy_eV": 5.43, "bare_electron_affinity_eV": 2.99}, "fit": "2 cells of LaSeF(10-10) on 5 of Li₃N(10-10), with [0001] along [2-423], in 69.6 Å² and 220 atoms; the film is strained by +3.2% and −2.2% in the plane and −0.3% along its normal", "values": {"valence_offset_eV": -0.72, "conduction_offset_eV": -0.28, "work_of_separation_J_per_m2": 1.31, "shortest_distance_across_A": 1.86, "interface_dipole_eV": 1.37, "alignment": "staggered (type II), with the lower conduction edge in LaSeF and the higher valence edge in Li₃N"}, "standard_errors": {}, "definitions": {"valence_offset_eV": "The film's valence edge less the substrate's.", "conduction_offset_eV": "The film's conduction edge less the substrate's.", "work_of_separation_J_per_m2": "The energy to part the interface into two relaxed slabs, with the film still strained.", "shortest_distance_across_A": "The shortest distance between an atom of the substrate and one of the film.", "interface_dipole_eV": "How far joining raises the film's levels against the substrate's, from where a common vacuum level puts them."}, "search": ["the learned potential PET-MAD, with D3's dispersion, relaxed 32 placings, and has a work of separation of 1.40 J/m² for this one", "Li₃N ends, before relaxing and in one cell of its face, in Li, LiN at 1.0 Å, Li at 2.1 Å", "LaSeF ends, before relaxing and in one cell of its face, in F, La at 1.2 Å, Se₂ at 2.4 Å"], "other_endings": [], "bonding": "shortest distance across 1.86 Å (F–Li, the film's atom first); contacts within 1.17 times their covalent radii and 0.7 Å of both atoms' shortest: F–Li 11.5 per nm² at 1.86–2.11 Å, La–N 4.3 per nm² at 2.26–2.46 Å, Se–Li 7.2 per nm² at 2.41–2.71 Å, La–Li 2.9 per nm² at 2.80–2.91 Å", "structure": {"cell_A": [[-7.221, 3.853, 0.0], [-3.611, -7.706, 0.0], [0.0, 0.0, 57.6]], "symbols": "Li Li N Li Li Li N Li Li Li N Li Li Li N Li Li Li N Li Li Li N Li Li Li N Li Li Li N Li Li Li N Li Li Li N Li Li Li N Li Li Li N Li Li Li N Li Li Li N Li Li Li N Li Li Li N Li Li Li N Li Li Li N Li Li Li N Li Li Li N Li Li Li N Li Li Li N Li Li Li N Li Li Li N Li Li Li N Li Li Li N Li Li Li N Li Li Li N Li Li Li N Li Li Li N Li Li Li N Li Li Li N Li Li Li N Li Li Li N Li Li Li N Li Li Li N Li Li Li N Li Li Li N Li Li Li N Li Li Li N Li F La Se Se La F La F Se Se La F La F Se Se La F La F Se Se La F La F Se Se La F F La Se Se La F La F Se Se La F La F Se Se La F La F Se Se La F La F Se Se La F", "substrate_atoms": 160, "positions_from_the_learned_potential_A": [[-7.22, -1.93, 7.17], [-5.41, -3.85, 8.17], [-5.42, -1.93, 8.22], [-3.61, -1.93, 9.26], [-5.42, -1.92, 10.28], [-7.22, -3.85, 11.32], [-7.22, -1.93, 11.32], [-5.42, -1.93, 12.35], [-7.22, -1.93, 13.39], [-5.42, -3.85, 14.43], [-5.42, -1.93, 14.43], [-3.61, -1.93, 15.48], [-5.42, -1.93, 16.52], [-7.22, -3.85, 17.56], [-7.22, -1.93, 17.56], [-5.42, -1.93, 18.6], [-7.22, -1.93, 19.64], [-5.42, -3.85, 20.69], [-5.42, -1.93, 20.69], [-3.61, -1.93, 21.73], [-5.42, -1.93, 22.77], [-7.22, -3.85, 23.81], [-7.22, -1.93, 23.81], [-5.42, -1.93, 24.86], [-7.22, -1.93, 25.9], [-5.42, -3.87, 26.82], [-5.48, -1.96, 26.88], [-3.77, -1.91, 27.91], [-5.52, -2.25, 29.06], [-7.23, -4.05, 30.15], [-7.32, -1.99, 30.1], [-5.42, -1.6, 31.17], [-7.22, 1.92, 7.17], [-5.41, -0.0, 8.17], [-5.42, 1.92, 8.22], [-3.61, 1.92, 9.26], [-5.42, 1.93, 10.28], [-7.22, 0.0, 11.32], [-7.22, 1.93, 11.32], [-5.42, 1.93, 12.35], [-7.22, 1.93, 13.39], [-5.42, 0.0, 14.43], [-5.42, 1.93, 14.43], [-3.61, 1.93, 15.48], [-5.42, 1.93, 16.52], [-7.22, 0.0, 17.56], [-7.22, 1.93, 17.56], [-5.42, 1.93, 18.6], [-7.22, 1.93, 19.64], [-5.42, 0.0, 20.69], [-5.42, 1.93, 20.69], [-3.61, 1.93, 21.73], [-5.42, 1.93, 22.77], [-7.22, 0.0, 23.81], [-7.22, 1.93, 23.81], [-5.42, 1.93, 24.86], [-7.22, 1.93, 25.9], [-5.45, -0.02, 26.96], [-5.44, 1.89, 26.96], [-3.6, 1.81, 28.02], [-5.23, 1.84, 29.73], [-7.12, -0.04, 29.97], [-7.7, 1.87, 30.24], [-3.77, 1.51, 31.69], [-3.61, -1.93, 7.17], [-9.02, -0.0, 8.17], [-1.81, -1.93, 8.22], [-7.22, 1.92, 9.26], [-1.81, -1.92, 10.28], [-3.61, -3.85, 11.32], [-3.61, -1.93, 11.32], [-1.81, -1.93, 12.35], [-3.61, -1.93, 13.39], [-9.03, 0.0, 14.43], [-1.81, -1.93, 14.43], [-7.22, 1.93, 15.48], [-1.81, -1.93, 16.52], [-3.61, -3.85, 17.56], [-3.61, -1.93, 17.56], [-1.81, -1.93, 18.6], [-3.61, -1.93, 19.64], [-9.03, 0.0, 20.69], [-1.81, -1.93, 20.69], [-7.22, 1.93, 21.73], [-1.81, -1.93, 22.77], [-3.61, -3.85, 23.81], [-3.61, -1.93, 23.81], [-1.81, -1.93, 24.86], [-3.61, -1.93, 25.9], [-1.82, -3.85, 26.93], [-1.82, -1.92, 26.91], [-7.2, 1.87, 28.05], [-1.96, -1.83, 28.98], [-3.34, -3.86, 29.68], [-3.82, -2.04, 29.82], [-2.49, -2.03, 31.13], [-3.61, 1.92, 7.17], [-1.8, -0.0, 8.17], [-5.42, -5.78, 8.22], [-3.61, -5.78, 9.26], [-5.42, -5.78, 10.28], [-3.61, 0.0, 11.32], [-7.22, -5.78, 11.32], [-5.42, -5.78, 12.35], [-7.22, -5.78, 13.39], [-1.81, 0.0, 14.43], [-5.42, -5.78, 14.43], [-3.61, -5.78, 15.48], [-5.42, -5.78, 16.52], [-3.61, 0.0, 17.56], [-7.22, -5.78, 17.56], [-5.42, -5.78, 18.6], [-7.22, -5.78, 19.64], [-1.81, 0.0, 20.69], [-5.42, -5.78, 20.69], [-3.61, -5.78, 21.73], [-5.42, -5.78, 22.77], [-3.61, 0.0, 23.81], [-7.22, -5.78, 23.81], [-5.42, -5.78, 24.86], [-7.22, -5.78, 25.9], [-1.81, 0.01, 26.94], [-5.36, -5.77, 26.87], [-3.54, -5.95, 27.94], [-5.28, -5.51, 28.92], [-3.84, -0.12, 29.89], [-6.78, -5.95, 29.92], [-5.18, -6.78, 30.69], [-3.61, -5.78, 7.17], [-9.02, -3.85, 8.17], [-9.03, -1.93, 8.22], [-7.22, -1.93, 9.26], [-9.03, -1.92, 10.28], [-3.61, -7.7, 11.32], [-3.61, -5.78, 11.32], [-9.03, -1.93, 12.35], [-3.61, -5.78, 13.39], [-9.03, -3.85, 14.43], [-9.03, -1.93, 14.43], [-7.22, -1.93, 15.48], [-9.03, -1.93, 16.52], [-10.83, -3.85, 17.56], [-3.61, -5.78, 17.56], [-9.03, -1.93, 18.6], [-3.61, -5.78, 19.64], [-9.03, -3.85, 20.69], [-9.03, -1.93, 20.69], [-7.22, -1.93, 21.73], [-9.03, -1.93, 22.77], [-10.83, -3.85, 23.81], [-3.61, -5.78, 23.81], [-9.03, -1.93, 24.86], [-3.61, -5.78, 25.9], [-8.98, -3.9, 26.95], [-9.01, -1.96, 26.95], [-7.24, -1.97, 27.94], [-8.97, -1.93, 29.04], [-10.52, -3.98, 29.95], [-3.41, -5.77, 30.08], [-4.44, -4.76, 31.51], [-6.34, -6.03, 50.43], [-5.43, -4.1, 49.24], [-4.48, -6.94, 48.07], [-8.18, -5.08, 48.07], [-9.04, -2.16, 46.86], [-5.42, -4.09, 46.88], [-4.52, -2.16, 45.69], [-8.13, -0.24, 45.64], [-3.61, -5.06, 44.45], [-7.23, -3.13, 44.45], [-9.94, -4.09, 43.23], [-6.33, -6.02, 43.25], [-5.42, -4.09, 42.05], [-9.03, -2.16, 42.03], [-4.52, -6.98, 40.82], [-8.13, -5.05, 40.82], [-9.03, -2.16, 39.6], [-5.42, -4.09, 39.62], [-4.52, -2.16, 38.42], [-8.13, -0.24, 38.4], [-3.62, -5.04, 37.19], [-7.22, -3.13, 37.17], [-9.97, -4.04, 35.94], [-6.23, -6.06, 35.99], [-5.43, -4.08, 34.84], [-9.15, -2.17, 34.73], [-2.83, -3.29, 33.26], [-6.28, -1.19, 33.63], [-8.85, -2.13, 31.85], [-5.37, 0.39, 31.01], [-4.53, -2.17, 50.43], [-3.62, -0.24, 49.24], [-2.67, -3.09, 48.07], [-6.38, -1.23, 48.07], [-7.23, 1.69, 46.86], [-3.62, -0.23, 46.88], [-6.33, -6.01, 45.69], [-9.94, -4.09, 45.64], [-1.81, -1.21, 44.45], [-5.43, 0.73, 44.45], [-8.13, -0.24, 43.23], [-4.52, -2.16, 43.25], [-3.62, -0.24, 42.05], [-7.23, 1.69, 42.03], [-2.71, -3.13, 40.82], [-6.32, -1.2, 40.82], [-7.23, 1.69, 39.6], [-3.62, -0.24, 39.62], [-6.32, -6.02, 38.42], [-9.94, -4.09, 38.4], [-1.83, -1.17, 37.21], [-5.42, 0.71, 37.16], [-8.17, -0.29, 35.9], [-4.44, -2.21, 35.97], [-3.63, -0.23, 34.86], [-7.4, 1.76, 34.83], [-4.79, -7.0, 33.21], [-8.06, -5.02, 33.73], [-7.01, 1.74, 32.36], [-9.03, -4.38, 30.89]], "relaxed_positions_A": [[-7.22, -1.93, 7.17], [-5.41, -3.85, 8.17], [-5.42, -1.93, 8.22], [-3.61, -1.93, 9.26], [-5.42, -1.92, 10.28], [-7.22, -3.85, 11.32], [-7.22, -1.93, 11.32], [-5.42, -1.93, 12.35], [-7.22, -1.93, 13.39], [-5.42, -3.85, 14.43], [-5.42, -1.93, 14.43], [-3.61, -1.93, 15.48], [-5.42, -1.93, 16.52], [-7.22, -3.85, 17.56], [-7.22, -1.93, 17.56], [-5.42, -1.93, 18.6], [-7.22, -1.93, 19.64], [-5.42, -3.85, 20.69], [-5.42, -1.93, 20.69], [-3.61, -1.93, 21.73], [-5.42, -1.93, 22.77], [-7.22, -3.85, 23.81], [-7.22, -1.93, 23.81], [-5.42, -1.93, 24.86], [-7.22, -1.93, 25.9], [-5.43, -3.87, 26.85], [-5.48, -1.95, 26.9], [-3.79, -1.9, 27.95], [-5.54, -2.34, 29.11], [-7.27, -4.04, 30.28], [-7.32, -2.01, 30.15], [-5.54, -1.55, 31.2], [-7.22, 1.92, 7.17], [-5.41, -0.0, 8.17], [-5.42, 1.92, 8.22], [-3.61, 1.92, 9.26], [-5.42, 1.93, 10.28], [-7.22, 0.0, 11.32], [-7.22, 1.93, 11.32], [-5.42, 1.93, 12.35], [-7.22, 1.93, 13.39], [-5.42, 0.0, 14.43], [-5.42, 1.93, 14.43], [-3.61, 1.93, 15.48], [-5.42, 1.93, 16.52], [-7.22, 0.0, 17.56], [-7.22, 1.93, 17.56], [-5.42, 1.93, 18.6], [-7.22, 1.93, 19.64], [-5.42, 0.0, 20.69], [-5.42, 1.93, 20.69], [-3.61, 1.93, 21.73], [-5.42, 1.93, 22.77], [-7.22, 0.0, 23.81], [-7.22, 1.93, 23.81], [-5.42, 1.93, 24.86], [-7.22, 1.93, 25.9], [-5.44, -0.02, 26.95], [-5.44, 1.9, 26.94], [-3.65, 1.85, 28.05], [-5.31, 1.87, 29.8], [-7.14, -0.06, 29.99], [-7.69, 1.81, 30.27], [-3.88, 1.45, 31.71], [-3.61, -1.93, 7.17], [-9.02, -0.0, 8.17], [-1.81, -1.93, 8.22], [-7.22, 1.92, 9.26], [-1.81, -1.92, 10.28], [-3.61, -3.85, 11.32], [-3.61, -1.93, 11.32], [-1.81, -1.93, 12.35], [-3.61, -1.93, 13.39], [-9.03, 0.0, 14.43], [-1.81, -1.93, 14.43], [-7.22, 1.93, 15.48], [-1.81, -1.93, 16.52], [-3.61, -3.85, 17.56], [-3.61, -1.93, 17.56], [-1.81, -1.93, 18.6], [-3.61, -1.93, 19.64], [-9.03, 0.0, 20.69], [-1.81, -1.93, 20.69], [-7.22, 1.93, 21.73], [-1.81, -1.93, 22.77], [-3.61, -3.85, 23.81], [-3.61, -1.93, 23.81], [-1.81, -1.93, 24.86], [-3.61, -1.93, 25.9], [-1.79, -3.86, 26.87], [-1.84, -1.93, 26.95], [-7.17, 1.87, 28.06], [-1.94, -1.78, 29.0], [-3.03, -3.89, 29.3], [-3.8, -2.17, 29.9], [-2.39, -1.99, 31.14], [-3.61, 1.92, 7.17], [-1.8, -0.0, 8.17], [-5.42, -5.78, 8.22], [-3.61, -5.78, 9.26], [-5.42, -5.78, 10.28], [-3.61, 0.0, 11.32], [-7.22, -5.78, 11.32], [-5.42, -5.78, 12.35], [-7.22, -5.78, 13.39], [-1.81, 0.0, 14.43], [-5.42, -5.78, 14.43], [-3.61, -5.78, 15.48], [-5.42, -5.78, 16.52], [-3.61, 0.0, 17.56], [-7.22, -5.78, 17.56], [-5.42, -5.78, 18.6], [-7.22, -5.78, 19.64], [-1.81, 0.0, 20.69], [-5.42, -5.78, 20.69], [-3.61, -5.78, 21.73], [-5.42, -5.78, 22.77], [-3.61, 0.0, 23.81], [-7.22, -5.78, 23.81], [-5.42, -5.78, 24.86], [-7.22, -5.78, 25.9], [-1.83, 0.01, 26.95], [-5.36, -5.78, 26.89], [-3.55, -5.93, 27.94], [-5.31, -5.57, 28.95], [-3.8, -0.14, 29.95], [-6.83, -5.93, 29.98], [-5.14, -6.15, 31.02], [-3.61, -5.78, 7.17], [-9.02, -3.85, 8.17], [-9.03, -1.93, 8.22], [-7.22, -1.93, 9.26], [-9.03, -1.92, 10.28], [-3.61, -7.7, 11.32], [-3.61, -5.78, 11.32], [-9.03, -1.93, 12.35], [-3.61, -5.78, 13.39], [-9.03, -3.85, 14.43], [-9.03, -1.93, 14.43], [-7.22, -1.93, 15.48], [-9.03, -1.93, 16.52], [-10.83, -3.85, 17.56], [-3.61, -5.78, 17.56], [-9.03, -1.93, 18.6], [-3.61, -5.78, 19.64], [-9.03, -3.85, 20.69], [-9.03, -1.93, 20.69], [-7.22, -1.93, 21.73], [-9.03, -1.93, 22.77], [-10.83, -3.85, 23.81], [-3.61, -5.78, 23.81], [-9.03, -1.93, 24.86], [-3.61, -5.78, 25.9], [-8.97, -3.89, 26.96], [-9.02, -1.94, 26.97], [-7.23, -1.88, 27.96], [-8.96, -2.11, 29.08], [-10.77, -3.92, 30.14], [-3.41, -5.65, 30.1], [-4.12, -3.76, 31.09], [-6.28, -6.09, 50.46], [-5.37, -4.16, 49.26], [-4.42, -7.0, 48.1], [-8.12, -5.14, 48.1], [-8.98, -2.22, 46.89], [-5.37, -4.15, 46.91], [-4.46, -2.22, 45.72], [-8.08, -0.3, 45.66], [-3.56, -5.12, 44.48], [-7.18, -3.18, 44.48], [-9.88, -4.15, 43.26], [-6.27, -6.08, 43.28], [-5.37, -4.15, 42.07], [-8.98, -2.22, 42.05], [-4.46, -7.04, 40.85], [-8.07, -5.11, 40.85], [-8.98, -2.22, 39.63], [-5.37, -4.15, 39.65], [-4.46, -2.22, 38.44], [-8.07, -0.3, 38.42], [-3.56, -5.1, 37.23], [-7.16, -3.19, 37.2], [-9.9, -4.09, 35.96], [-6.18, -6.11, 36.03], [-5.35, -4.15, 34.85], [-9.09, -2.19, 34.76], [-2.74, -3.2, 33.34], [-6.21, -1.25, 33.66], [-8.96, -2.07, 31.88], [-5.36, 0.35, 31.03], [-4.47, -2.23, 50.46], [-3.57, -0.3, 49.26], [-2.61, -3.15, 48.1], [-6.32, -1.29, 48.1], [-7.17, 1.63, 46.89], [-3.56, -0.29, 46.91], [-6.27, -6.07, 45.72], [-9.88, -4.15, 45.66], [-1.75, -1.27, 44.48], [-5.37, 0.67, 44.48], [-8.07, -0.3, 43.26], [-4.46, -2.22, 43.28], [-3.56, -0.3, 42.07], [-7.17, 1.63, 42.05], [-2.66, -3.19, 40.85], [-6.27, -1.26, 40.85], [-7.17, 1.63, 39.63], [-3.56, -0.3, 39.65], [-6.27, -6.08, 38.44], [-9.88, -4.15, 38.42], [-1.77, -1.25, 37.25], [-5.36, 0.65, 37.21], [-8.09, -0.34, 35.94], [-4.39, -2.28, 36.01], [-3.55, -0.31, 34.89], [-7.27, 1.68, 34.89], [-4.65, -7.09, 33.34], [-7.99, -5.07, 33.75], [-7.0, 1.7, 32.41], [-9.14, -4.34, 30.94]], "largest_force_eV_per_A": 0.05}, "notes_on_the_results": {"warnings": ["The joined cell has rearranged, moving an atom of Li in Li₃N by 3.1 Å and an atom of F in LaSeF by 2.8 Å, and another search could end elsewhere.", "The crystals have begun to react or mix, and the values include that. These atoms have lost at least half of their shortest bonds to their own crystal, and are bonded to the other: 1 F of LaSeF (from La to Li)."]}, "run_times": ["structure search with the learned potential PET-MAD and D3 (220 atoms): 641 s on 16 vCPUs (AMD EPYC).", "r²SCAN+rVV10 potentials and edges of a bulk crystal in our DFT code, 2 runs (4 to 6 atoms): 4 to 6 s each on 16 vCPUs (AMD EPYC).", "HSE06 band edges of a bulk crystal in our DFT code, 2 runs (4 to 6 atoms): 6 to 10 s each on 16 vCPUs (AMD EPYC).", "r²SCAN+rVV10 relaxation of a slab in our DFT code, 3 runs (60 to 220 atoms): 65 to 1,491 s each on 16 vCPUs (Intel Xeon).", "r²SCAN+rVV10 single point of a slab in our DFT code, 3 runs (60 to 220 atoms): 103 to 989 s each on 16 vCPUs (Intel Xeon)."]}